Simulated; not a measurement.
{"formula": "ErH2Cl", "space_group": "P-3m1", "property": "Bader charges", "method": {"name": "r²SCAN+rVV10, with Bader's analysis of the density", "program": "our DFT code", "known_error": "In our tests on ten compounds of lanthanides with 4f in the core, our DFT code's charge on the lanthanide was 0.03 to 0.08 e higher than VASP's, and no other element's differed by more."}, "notes": ["A Bader charge is not an oxidation state: in a salt it's usually smaller, and in an alloy it also counts how the atoms share the space.", "Our own script averages the atoms' charges, and gives any maximum of the density on a bond between two like atoms of a non-metal or metalloid to those atoms.", "The remaining notes are on the crystal's structure and ground state.", "Er is calculated as trivalent, with its 4f electrons held in the core, so their moment and levels are left out. Its PAW file is pslibrary's, regenerated with an added f projector that was set by agreement with VASP.", "The gap in r²SCAN+rVV10 is usually too narrow, but the 4f levels that are left out, above all Pr's and Tb's, can really lie inside a wide gap, and make the real one narrower still."], "structure": {"cell": {"a": 3.628, "c": 9.693}, "sites": [["Er", "2d", "1/3", "2/3", 0.1632], ["H", "2c", 0, 0, 0.1407], ["H", "2d", "1/3", "2/3", 0.9397], ["Cl", "2d", "1/3", "2/3", 0.656]], "relaxed_in": "r²SCAN+rVV10", "starting_structure": "a guess, made by putting other elements into another crystal's structure, and relaxing or resizing it with learned potentials"}, "values": {"mean_charges_e": {"Er": 1.95, "H": -0.62, "Cl": -0.7}, "mean_basin_volumes_Å3": {"Er": 13.5, "H": 7.1, "Cl": 27.6}}, "ground_state": {"method": "r²SCAN+rVV10", "program": "our DFT code", "energy_above_hull_meV_per_atom": 0, "magnetic_order_without_4f_moments": "none"}, "run_times": {"this_property": ["Our DFT code, r²SCAN+rVV10 single point with Bader charges (8 atoms, 400 k-points): 18 s on 4 vCPUs (Intel Xeon)."]}}